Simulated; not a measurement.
{"series": "Adsorption of the methylchlorosilanes on bare amorphous InGaZnO₄", "what_changes": "the number of Cl", "about": "These values are gathered from the members' own records, and the series may have further members that aren't given here. A pair of members is compared in the methods that have both. The methods disagree on it if two put it in opposite orders, each by more than any stated margin, and it's otherwise too close to tell if one is within that margin. Signs are counted likewise. A percentage is null where the mean size is within the margin. Agreement between methods doesn't show that they're right.", "quantities": [{"quantity": "adsorption energy, in eV", "methods_and_checks": ["Plane-wave PAW DFT, with one adsorbate in a periodic slab's cell. A learned potential proposed the poses, r²SCAN+rVV10 relaxed the best, and the other functionals took its lowest structure, which they relaxed again on metals and left as it was elsewhere, so another form may be lower in them. Each value is for the lowest structure found in which the adsorbate stays whole, counted from the clean slab and the free adsorbate, and is negative for binding. A member that reacted in every start, or in effect in its lowest structure, is missing. Reactions weren't searched for and no barrier was calculated, so a member with no remark on a lower product may be only metastable too. Members can also differ in their cell, as each one's coverage shows, and unlike surfaces in their slab's thickness and in how fully they're ended."], "members": [{"member": "SiMe4", "note": "0.9 per nm²; C partly bonded to the surface's Zn at 2.47 Å; its class is unchecked against measurements", "r²SCAN+rVV10": -0.85, "rev-vdW-DF2": -0.62, "RPBE-D3": -0.8, "HSE06-D3": -0.88, "ωB97M-V": -0.82}, {"member": "SiMe3Cl", "note": "0.9 per nm²; Cl bonded to the surface's Zn at 2.39 Å; the search also met a lower product of a reaction, at -2.76 eV in r²SCAN+rVV10; its class is unchecked against measurements", "r²SCAN+rVV10": -1.19, "rev-vdW-DF2": -1.01, "RPBE-D3": -1.03, "HSE06-D3": -1.26, "ωB97M-V": -1.21}, {"member": "SiCl4", "note": "0.9 per nm²; Si bonded to the surface's O at 1.74 Å, reaching below the outermost atoms; the search also met a lower product of a reaction, at -3.12 eV in r²SCAN+rVV10; its class is unchecked against measurements", "r²SCAN+rVV10": -1.37, "rev-vdW-DF2": -1.0, "RPBE-D3": -0.84, "HSE06-D3": -1.5, "ωB97M-V": -1.42}], "agreement": {"margin": 0.05, "all methods": {"on_each_member's_sign": {"agree": 3, "disagree": 0}, "on_each_pair's_order": {"agree": 1, "disagree": 1, "too_close_to_tell": 1}}, "rev-vdW-DF2 against r²SCAN+rVV10": {"on_each_member's_sign": {"agree": 3, "disagree": 0}, "on_each_pair's_order": {"agree": 2, "disagree": 0, "too_close_to_tell": 1}, "mean_difference": 0.26, "mean_absolute_difference_as_percent_of_the_mean_size": 22.9, "mean_absolute_difference_in_changes_between_members_as_percent_of_their_mean_size": 36.5}, "RPBE-D3 against r²SCAN+rVV10": {"on_each_member's_sign": {"agree": 3, "disagree": 0}, "on_each_pair's_order": {"agree": 1, "disagree": 1, "too_close_to_tell": 1}, "mean_difference": 0.247, "mean_absolute_difference_as_percent_of_the_mean_size": 21.7, "mean_absolute_difference_in_changes_between_members_as_percent_of_their_mean_size": 92.3}, "HSE06-D3 against r²SCAN+rVV10": {"on_each_member's_sign": {"agree": 3, "disagree": 0}, "on_each_pair's_order": {"agree": 3, "disagree": 0}, "mean_difference": -0.0767, "mean_absolute_difference_as_percent_of_the_mean_size": 6.7, "mean_absolute_difference_in_changes_between_members_as_percent_of_their_mean_size": 19.2}, "ωB97M-V against r²SCAN+rVV10": {"on_each_member's_sign": {"agree": 3, "disagree": 0}, "on_each_pair's_order": {"agree": 3, "disagree": 0}, "mean_difference": -0.0133, "mean_absolute_difference_as_percent_of_the_mean_size": 2.9, "mean_absolute_difference_in_changes_between_members_as_percent_of_their_mean_size": 15.4}}}]}